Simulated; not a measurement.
{"series": "Adsorption of HCl on monoclinic ZrO₂(-111)", "what_changes": "how the surface is ended", "about": "These values are gathered from the members' own records, and the series may have further members that aren't given here. A pair of members is compared in the methods that have both. The methods disagree on it if two put it in opposite orders, each by more than any stated margin, and it's otherwise too close to tell if one is within that margin. Signs are counted likewise. A percentage is null where the mean size is within the margin. Agreement between methods doesn't show that they're right.", "quantities": [{"quantity": "adsorption energy, in eV", "methods_and_checks": ["Plane-wave PAW DFT, with one adsorbate in a periodic slab's cell. A learned potential proposed the poses, r²SCAN+rVV10 relaxed the best, and the other functionals took its lowest structure, which they relaxed again on metals and left as it was elsewhere, so another form may be lower in them. Each value is for the lowest structure found in which the adsorbate stays whole, counted from the clean slab and the free adsorbate, and is negative for binding. A member that reacted in every start, or in effect in its lowest structure, is missing. Reactions weren't searched for and no barrier was calculated, so a member with no remark on a lower product may be only metastable too. Members can also differ in their cell, as each one's coverage shows, and unlike surfaces in their slab's thickness and in how fully they're ended."], "members": [{"member": "fluorinated monoclinic ZrO₂(-111), with 18.0 F per nm²", "note": "0.8 per nm²; Cl bonded to the surface's Zr at 3.04 Å, hydrogen-bonded, with 1 Zr–F bond of the slab opened; counted from a metastable form of the clean slab; its class is unchecked against measurements", "r²SCAN+rVV10": -0.39, "rev-vdW-DF2": -0.31, "RPBE-D3": -0.18, "HSE06-D3": -0.45, "ωB97M-V": -0.38}, {"member": "hydroxylated monoclinic ZrO₂(-111), with 2.3 terminal OH, 2.3 bridging OH and 2.3 H₂O per nm²", "note": "0.8 per nm²; hydrogen-bonded; the search also met a lower product of a reaction, at -1.74 eV in r²SCAN+rVV10; its class is unchecked against measurements", "r²SCAN+rVV10": -0.46, "rev-vdW-DF2": -0.41, "RPBE-D3": -0.39, "HSE06-D3": -0.46, "ωB97M-V": -0.33}], "agreement": {"margin": 0.05, "all methods": {"on_each_member's_sign": {"agree": 2, "disagree": 0}, "on_each_pair's_order": {"agree": 0, "disagree": 0, "too_close_to_tell": 1}}, "rev-vdW-DF2 against r²SCAN+rVV10": {"on_each_member's_sign": {"agree": 2, "disagree": 0}, "on_each_pair's_order": {"agree": 1, "disagree": 0}, "mean_difference": 0.065, "mean_absolute_difference_as_percent_of_the_mean_size": 15.3, "mean_absolute_difference_in_changes_between_members_as_percent_of_their_mean_size": 42.9}, "RPBE-D3 against r²SCAN+rVV10": {"on_each_member's_sign": {"agree": 2, "disagree": 0}, "on_each_pair's_order": {"agree": 1, "disagree": 0}, "mean_difference": 0.14, "mean_absolute_difference_as_percent_of_the_mean_size": 32.9, "mean_absolute_difference_in_changes_between_members_as_percent_of_their_mean_size": 200.0}, "HSE06-D3 against r²SCAN+rVV10": {"on_each_member's_sign": {"agree": 2, "disagree": 0}, "on_each_pair's_order": {"agree": 0, "disagree": 0, "too_close_to_tell": 1}, "mean_difference": -0.03, "mean_absolute_difference_as_percent_of_the_mean_size": 7.1, "mean_absolute_difference_in_changes_between_members_as_percent_of_their_mean_size": 85.7}, "ωB97M-V against r²SCAN+rVV10": {"on_each_member's_sign": {"agree": 2, "disagree": 0}, "on_each_pair's_order": {"agree": 0, "disagree": 0, "too_close_to_tell": 1}, "mean_difference": 0.07, "mean_absolute_difference_as_percent_of_the_mean_size": 16.5, "mean_absolute_difference_in_changes_between_members_as_percent_of_their_mean_size": 171.4}}}]}